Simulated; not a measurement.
{"material": "Pnnm Zr₂Se(100) on P4/nmm SnO(001)", "family": "metals on semiconductors and insulators", "design": {"substrate": "SnO", "film": "Zr2Se", "fit": 1}, "method": "One abrupt interface between two stoichiometric slabs in vacuum, at 0 K, with the film strained to the substrate. Indices are on the axes of each space group's standard setting. Each crystal was relaxed beforehand in r²SCAN+rVV10 in VASP. The learned potential PET-MAD ranked its faces and endings, and with D3 chose the arrangement, and but for magnetic metals and some other magnets set the film's thinning and inner displacements and each slab's far face, which DFT holds as they are. r²SCAN+rVV10 in our DFT code (PAW, 480 eV, dipole correction) relaxed up to 6 Å on each side of the interface, and the same atoms of each slab alone, for up to three pairs of endings. The values are those of the pair with the highest work of separation less the cost of its two cuts, which is the potential's less what the bare slabs gain in DFT. Band edges are those of the unstrained bulk crystals in HSE06, plus any spin–orbit shift from r²SCAN in VASP, lined up by the atoms' potentials in each slab's middle, and followed to the interface along any field there.", "check_against_measurements": {"summary": "The barriers were compared with published measurements on 249 pairs, whatever face was measured and with a pair's two barriers related by its measured gap, and were 0.45 eV off for electrons and 0.53 for holes (root mean square), with the largest misses on wide gaps. Their differences between two substrates under one metal beat predicting none, though for electrons only narrowly without the gaps of over 5 eV, but those between two metals on one substrate didn't: they were 0.44 eV off against 0.38, though 70% of those measured at 0.2 eV or more had the right sign. The works were compared with those of 62 pairs, mostly from liquid drops on ceramics or glass and then raised by 28% (the median by which the solid metals' calculated surface energies exceed their liquids' measured surface tensions), and were 0.76 J/m² too high on average, most of all on nitrides, SiC and diamond, and their differences were worse than predicting none (1.04 against 0.54 J/m²). The dipole is unchecked. Where two metals' barriers were calculated to differ by 0.65 eV or more, the measured difference was typically a third of that, so a ranking of metals is the calculation's, and may not hold in real contacts. The 25 electron barriers that were calculated at 0.6 eV or less, with 1.5 eV or more for holes, were 0.5 eV too low on average. About a fifth of the library was added after this comparison: most of its magnets, ordered alloys and semimetals, every crystal of over 24 atoms, and those with Pr, Nd or a noble gas. Eleven electron barriers with those metals, seven of them Cr's, were then 0.77 eV off, or 0.43 without Cr on BN, which was 2.2 eV too low. Three more were stopped unfinished.", "properties": {"electron barrier": {"bar": "missed, with an error in a change of substrate of 0.63 eV, against a bar of 0.40 and 1.31 for predicting no change", "least_change_taken_as_resolved": "0.65 eV"}, "hole barrier": {"bar": "missed, with an error in a change of substrate of 0.80 eV, against a bar of 0.40 and 1.71 for predicting no change", "least_change_taken_as_resolved": "0.8 eV"}}, "failed": {"a barrier's change between two metals on one substrate": "an error of 0.44 eV, against a bar of 0.40 and 0.38 for predicting no change", "work of separation": "an error in a change of 1.04 J/m², against a bar of 0.45 and 0.54 for predicting no change"}}, "known_limit": "Against measurements of liquid metals on crystals with a gap, this method's works of separation did worse than predicting no change. They are those of ideal, clean faces, and can be many times the measured ones, above all on diamond, SiC and nitrides.", "warnings": ["Only those faces of Zr₂Se that have small cells were tried, so it may have one of lower energy.", "Nothing tests whether the two crystals would react, or whether this interface could be grown. Other faces, endings or oxygen contents can give very different values."], "caution": "Some of these results are doubtful; see the notes after them.", "substrate": {"formula": "SnO", "space_group": "P4/nmm", "lattice_lengths_A": [3.797, 3.797, 4.771], "face": "(001)", "cells_in_the_ending": 1, "outer_planes_before_relaxing": "Sn, O₂ at 1.2 Å, Sn at 2.3 Å", "hse06_gap_eV": 0.24, "r2scan_rvv10_gap_without_spin_orbit_coupling_eV": -0.01, "spin_orbit_coupling_included": true, "bare_ionisation_energy_eV": 4.38, "bare_electron_affinity_eV": 4.13}, "film": {"formula": "Zr2Se", "space_group": "Pnnm", "lattice_lengths_A": [12.661, 15.819, 3.618], "face": "(100)", "cells_in_the_ending": 1, "outer_planes_before_relaxing": "Se, ZrSe at 0.8 Å, Zr at 1.3 Å, Zr at 1.7 Å", "note": "The lattice lengths are the unstrained crystal's, and the bare levels the strained film's.", "bare_work_function_eV": 3.95}, "fit": "1 cell of Zr₂Se(100) on 4 of SnO(001), with [001] along [100], in 57.7 Å² and 116 atoms; the film is strained by +5.0% and −4.0% in the plane and −0.4% along its normal", "values": {"electron_barrier_eV": -0.2, "hole_barrier_eV": 0.45, "work_of_separation_J_per_m2": 0.97, "shortest_distance_across_A": 2.87, "interface_dipole_eV": 0.02}, "standard_errors": {"electron_barrier_eV": 0.2, "hole_barrier_eV": 0.2, "interface_dipole_eV": 0.2}, "definitions": {"electron_barrier_eV": "The substrate's conduction edge less the Fermi level.", "hole_barrier_eV": "The Fermi level less the substrate's valence edge.", "work_of_separation_J_per_m2": "The energy to part the interface into two relaxed slabs, with the film still strained.", "shortest_distance_across_A": "The shortest distance between an atom of the substrate and one of the film.", "interface_dipole_eV": "How far joining raises the film's levels against the substrate's, from where a common vacuum level puts them.", "standard_errors": "Rough allowances for tied endings, a field in a slab, charge in r²SCAN's bands or a semimetal's gap on the k-mesh. They aren't statistical, and leave out the method's own error."}, "search": ["the learned potential PET-MAD, with D3's dispersion, relaxed 32 placings, and has a work of separation of 0.94 J/m² for this one", "SnO ends, before relaxing and in one cell of its face, in Sn, O₂ at 1.2 Å, Sn at 2.3 Å", "Zr₂Se ends, before relaxing and in one cell of its face, in Se, ZrSe at 0.8 Å, Zr at 1.3 Å, Zr at 1.7 Å"], "other_endings": [], "bonding": "shortest distance across 2.87 Å (Zr–Sn, the film's atom first); contacts within 1.17 times their covalent radii and 0.7 Å of both atoms' shortest: Zr–Sn 6.9 per nm² at 2.87–3.06 Å", "structure": {"cell_A": [[3.797, 0.0, 0.0], [0.0, 15.189, 0.0], [0.0, 0.0, 50.4]], "symbols": "Sn O O Sn Sn O O Sn Sn O O Sn Sn O O Sn Sn O O Sn Sn O O Sn Sn O O Sn Sn O O Sn Sn O O Sn Sn O O Sn Sn O O Sn Sn O O Sn Sn O O Sn Sn O O Sn Sn O O Sn Sn O O Sn Sn O O Sn Sn O O Sn Sn O O Sn Sn O O Sn Se Zr Se Zr Zr Zr Se Zr Zr Zr Zr Se Zr Zr Zr Se Zr Se Se Zr Se Zr Zr Zr Se Zr Zr Zr Zr Se Zr Zr Zr Se Zr Se", "substrate_atoms": 80, "positions_from_the_learned_potential_A": [[3.79, 1.9, 7.33], [3.79, 0.0, 8.49], [1.89, 1.9, 8.49], [1.89, 0.0, 9.64], [0.0, 1.9, 12.23], [0.0, 0.0, 13.38], [1.9, 1.9, 13.38], [1.9, 0.0, 14.53], [0.0, 1.9, 17.0], [0.0, 0.0, 18.15], [1.9, 1.9, 18.15], [1.9, 0.0, 19.3], [0.0, 1.9, 21.77], [0.0, 0.0, 22.92], [1.9, 1.9, 22.92], [1.9, 0.0, 24.08], [0.01, 2.12, 26.95], [0.01, 0.04, 27.74], [1.9, 2.02, 28.12], [1.9, 15.14, 28.85], [3.79, 5.7, 7.33], [3.79, 3.8, 8.49], [1.89, 5.7, 8.49], [1.89, 3.8, 9.64], [0.0, 5.7, 12.23], [0.0, 3.8, 13.38], [1.9, 5.7, 13.38], [1.9, 3.8, 14.53], [0.0, 5.7, 17.0], [0.0, 3.8, 18.15], [1.9, 5.7, 18.15], [1.9, 3.8, 19.3], [0.0, 5.7, 21.77], [0.0, 3.8, 22.92], [1.9, 5.7, 22.92], [1.9, 3.8, 24.08], [0.01, 5.68, 27.1], [0.01, 3.85, 28.39], [1.9, 5.71, 28.29], [1.91, 3.86, 29.45], [3.79, 9.5, 7.33], [3.79, 7.6, 8.49], [1.89, 9.5, 8.49], [1.89, 7.6, 9.64], [0.0, 9.49, 12.23], [0.0, 7.59, 13.38], [1.9, 9.49, 13.38], [1.9, 7.59, 14.53], [0.0, 9.49, 17.0], [0.0, 7.59, 18.15], [1.9, 9.49, 18.15], [1.9, 7.59, 19.3], [0.0, 9.49, 21.77], [0.0, 7.59, 22.92], [1.9, 9.49, 22.92], [1.9, 7.59, 24.08], [0.0, 9.26, 26.58], [0.0, 7.6, 28.09], [1.9, 9.4, 27.68], [1.9, 7.71, 29.26], [3.79, 13.29, 7.33], [3.79, 11.4, 8.49], [1.89, 13.29, 8.49], [1.89, 11.4, 9.64], [0.0, 13.29, 12.23], [0.0, 11.39, 13.38], [1.9, 13.29, 13.38], [1.9, 11.39, 14.53], [0.0, 13.29, 17.0], [0.0, 11.39, 18.15], [1.9, 13.29, 18.15], [1.9, 11.39, 19.3], [0.0, 13.29, 21.77], [0.0, 11.39, 22.92], [1.9, 13.29, 22.92], [1.9, 11.39, 24.08], [0.01, 13.31, 26.48], [0.0, 11.32, 27.53], [1.9, 13.24, 27.64], [1.9, 11.29, 28.62], [1.92, 5.66, 43.07], [0.02, 3.92, 42.15], [1.91, 9.25, 42.29], [0.02, 7.25, 41.78], [0.02, 0.36, 41.21], [1.91, 13.19, 41.03], [1.91, 2.4, 40.9], [0.02, 10.62, 40.83], [1.92, 5.23, 40.25], [1.92, 8.5, 39.54], [0.02, 2.98, 38.87], [1.92, 11.29, 38.98], [1.92, 0.44, 38.83], [0.02, 13.26, 38.49], [0.01, 6.5, 38.02], [1.91, 4.55, 37.59], [0.02, 9.94, 37.45], [0.02, 0.51, 36.84], [1.92, 8.09, 36.71], [1.92, 2.35, 36.09], [0.01, 12.15, 36.03], [1.91, 14.09, 35.57], [1.92, 5.64, 35.03], [0.02, 7.99, 34.72], [0.02, 3.7, 34.46], [1.91, 10.54, 34.79], [0.02, 0.92, 34.03], [0.02, 12.83, 33.43], [1.92, 3.15, 32.5], [0.02, 9.98, 32.79], [0.02, 5.69, 32.37], [1.92, 8.08, 32.13], [1.91, 14.81, 31.85], [0.01, 1.56, 31.27], [1.92, 11.42, 31.52], [0.02, 13.17, 30.68]], "relaxed_positions_A": [[3.79, 1.9, 7.33], [3.79, 0.0, 8.49], [1.89, 1.9, 8.49], [1.89, 0.0, 9.64], [0.0, 1.9, 12.23], [0.0, 0.0, 13.38], [1.9, 1.9, 13.38], [1.9, 0.0, 14.53], [0.0, 1.9, 17.0], [0.0, 0.0, 18.15], [1.9, 1.9, 18.15], [1.9, 0.0, 19.3], [0.0, 1.9, 21.77], [0.0, 0.0, 22.92], [1.9, 1.9, 22.92], [1.9, 0.0, 24.08], [0.01, 2.13, 26.88], [0.01, 0.04, 27.69], [1.91, 2.0, 28.02], [1.9, 15.16, 28.8], [3.79, 5.7, 7.33], [3.79, 3.8, 8.49], [1.89, 5.7, 8.49], [1.89, 3.8, 9.64], [0.0, 5.7, 12.23], [0.0, 3.8, 13.38], [1.9, 5.7, 13.38], [1.9, 3.8, 14.53], [0.0, 5.7, 17.0], [0.0, 3.8, 18.15], [1.9, 5.7, 18.15], [1.9, 3.8, 19.3], [0.0, 5.7, 21.77], [0.0, 3.8, 22.92], [1.9, 5.7, 22.92], [1.9, 3.8, 24.08], [0.01, 5.7, 27.07], [0.01, 3.85, 28.33], [1.91, 5.72, 28.26], [1.91, 3.87, 29.44], [3.79, 9.5, 7.33], [3.79, 7.6, 8.49], [1.89, 9.5, 8.49], [1.89, 7.6, 9.64], [0.0, 9.49, 12.23], [0.0, 7.59, 13.38], [1.9, 9.49, 13.38], [1.9, 7.59, 14.53], [0.0, 9.49, 17.0], [0.0, 7.59, 18.15], [1.9, 9.49, 18.15], [1.9, 7.59, 19.3], [0.0, 9.49, 21.77], [0.0, 7.59, 22.92], [1.9, 9.49, 22.92], [1.9, 7.59, 24.08], [0.01, 9.25, 26.53], [0.01, 7.62, 28.05], [1.91, 9.41, 27.57], [1.91, 7.7, 29.3], [3.79, 13.29, 7.33], [3.79, 11.4, 8.49], [1.89, 13.29, 8.49], [1.89, 11.4, 9.64], [0.0, 13.29, 12.23], [0.0, 11.39, 13.38], [1.9, 13.29, 13.38], [1.9, 11.39, 14.53], [0.0, 13.29, 17.0], [0.0, 11.39, 18.15], [1.9, 13.29, 18.15], [1.9, 11.39, 19.3], [0.0, 13.29, 21.77], [0.0, 11.39, 22.92], [1.9, 13.29, 22.92], [1.9, 11.39, 24.08], [0.01, 13.33, 26.44], [0.01, 11.35, 27.45], [1.9, 13.28, 27.58], [1.91, 11.29, 28.53], [1.91, 5.69, 43.03], [0.01, 3.95, 42.11], [1.91, 9.27, 42.25], [0.01, 7.28, 41.73], [0.01, 0.39, 41.16], [1.91, 13.22, 40.98], [1.91, 2.42, 40.86], [0.01, 10.64, 40.79], [1.91, 5.26, 40.2], [1.91, 8.53, 39.49], [0.01, 3.01, 38.83], [1.91, 11.32, 38.94], [1.91, 0.47, 38.79], [0.01, 13.28, 38.44], [0.01, 6.53, 37.97], [1.9, 4.58, 37.55], [0.01, 9.97, 37.41], [0.01, 0.53, 36.8], [1.91, 8.12, 36.66], [1.91, 2.37, 36.05], [0.01, 12.19, 35.99], [1.91, 14.11, 35.55], [1.91, 5.66, 34.97], [0.01, 8.01, 34.71], [0.01, 3.7, 34.4], [1.91, 10.57, 34.75], [0.01, 0.92, 33.99], [0.01, 12.8, 33.36], [1.91, 3.14, 32.41], [0.01, 10.0, 32.81], [0.01, 5.73, 32.31], [1.91, 8.12, 32.17], [1.91, 14.78, 31.79], [0.01, 1.53, 31.25], [1.91, 11.34, 31.4], [0.01, 13.14, 30.63]], "largest_force_eV_per_A": 0.039}, "notes_on_the_results": {"warnings": ["r²SCAN all but closes SnO's gap, so its edges are less sure.", "The Fermi level has reached r²SCAN's own conduction band, whose carriers hold it back, so the barriers are less sure. The edges are read just behind the relaxed atoms.", "A negative barrier's size isn't reliable, since the edges were corrected after the charge had settled, and the k-mesh misses the band's extremum. It means that there is little or no barrier, and that the other is about the gap."]}, "run_times": ["structure search with the learned potential PET-MAD and D3 (116 atoms): 237 s on 16 vCPUs (AMD EPYC).", "r²SCAN+rVV10 potentials and edges of a bulk crystal in our DFT code (4 atoms): 7 s on 16 vCPUs (Intel Xeon).", "HSE06 band edges of a bulk crystal in our DFT code (4 atoms): 8 s on 16 vCPUs (AMD EPYC).", "r²SCAN+rVV10 relaxation of a slab in our DFT code, 3 runs (36 to 116 atoms): 86 to 373 s each on 16 vCPUs (AMD EPYC, Intel Xeon).", "r²SCAN+rVV10 single point of a slab in our DFT code, 3 runs (36 to 116 atoms): 38 to 502 s each on 16 vCPUs (AMD EPYC, Intel Xeon)."]}